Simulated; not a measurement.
{"material": "amorphous Ge₁₈Si₁₀Se₅₁.₁S₂₀.₉", "family": "chalcogenide glasses", "design": {"Ge": 18, "As": 0, "Sb": 0, "Si": 10, "Ga": 0, "chalcogens": {"Se": 71, "S": 29}}, "nominal_atomic_percent": {"Ge": 18, "Si": 10, "Se": 51.12, "S": 20.88}, "method": "One small cell of this glass, which a learned potential quenched from the melt. r²SCAN-D3 in the DFT code relaxed the atoms without spin, in a cell whose volume the potential had set, and HSE06 was run on the result. A gap lies between a cell's highest filled and lowest empty levels at Γ. The gap without tail states leaves about four orbitals per hundred atoms out of each band. The formation energy is from the elements' crystals, with no correction. The quench is many orders of magnitude faster than any real melt's, and the glass has no hydrogen or pores, so a deposited film may be denser or lighter. This composition may crystallise or unmix when it is really melted. In tests r²SCAN-D3 lowered the potential's resting cells by 20 to 75 meV/atom, so the potential's structures are approximate.", "check_against_measurements": "None of these values has been checked against measurements.", "atoms_in_the_cell": {"Ge": 14, "S": 16, "Se": 40, "Si": 8}, "shows_crystalline_order": false, "formation_energy_ev_per_atom": -0.268, "r2scan_gap_ev": 0.637, "r2scan_gap_without_tail_states_ev": 1.84, "hse06_gap_ev": 1.155, "hse06_gap_without_tail_states_ev": 2.465, "relaxation": {"converged": true, "steps": 13, "energy_change_ev": -1.459, "largest_force_left_ev_per_angstrom": 0.046}, "structure_from_the_learned_potential": {"cubic_cell_side_angstrom": 13.64, "positions_angstrom": {"Ge": [[3.192, 1.175, 1.817], [0.4, 11.37, 10.009], [2.386, 2.087, 5.357], [8.92, 1.22, 8.916], [4.569, 12.459, 12.858], [1.876, 12.299, 6.717], [10.698, 4.094, 7.753], [1.217, 9.596, 12.312], [5.439, 9.3, 3.961], [11.375, 9.024, 0.354], [12.073, 4.536, 10.467], [6.11, 0.736, 10.96], [10.48, 6.747, 2.928], [8.575, 2.737, 12.219]], "S": [[0.664, 7.204, 4.788], [4.052, 2.449, 0.164], [0.657, 11.757, 12.217], [11.033, 11.018, 13.046], [6.408, 7.76, 5.307], [8.423, 2.251, 0.77], [1.832, 5.096, 13.346], [8.325, 10.661, 10.934], [0.908, 3.678, 4.671], [5.293, 5.251, 7.377], [10.843, 5.898, 9.001], [1.63, 5.469, 7.445], [11.411, 9.123, 10.062], [9.814, 7.967, 12.773], [0.292, 5.979, 10.333], [11.425, 3.63, 1.866]], "Se": [[9.575, 4.856, 12.503], [0.938, 1.901, 1.506], [0.992, 0.189, 5.075], [3.429, 8.332, 7.137], [8.451, 3.316, 7.92], [10.702, 9.075, 2.604], [6.914, 13.602, 8.862], [0.526, 10.343, 6.225], [7.056, 10.14, 7.782], [9.113, 12.621, 6.103], [6.492, 3.053, 11.192], [7.52, 8.955, 9.746], [7.247, 10.633, 1.146], [8.01, 11.668, 3.101], [3.09, 9.483, 3.534], [9.927, 1.18, 11.077], [3.812, 0.121, 11.023], [3.175, 2.251, 7.64], [4.106, 12.027, 6.81], [9.232, 10.425, 6.954], [6.138, 11.502, 4.526], [3.785, 5.655, 4.253], [4.695, 10.204, 12.054], [6.421, 8.596, 1.901], [1.097, 2.478, 11.397], [6.797, 13.266, 12.944], [10.57, 6.651, 5.299], [13.519, 8.111, 13.625], [3.211, 9.199, 13.547], [12.278, 5.681, 1.764], [3.47, 12.499, 1.341], [10.562, 0.161, 7.521], [1.118, 13.269, 8.806], [1.544, 9.305, 9.956], [4.237, 1.786, 3.874], [11.161, 4.38, 5.444], [11.778, 11.173, 9.284], [12.421, 2.801, 8.713], [3.733, 4.915, 10.292], [8.465, 5.639, 2.294]], "Si": [[1.654, 4.689, 11.236], [10.092, 9.737, 11.649], [9.506, 4.059, 1.017], [1.799, 5.476, 5.318], [2.01, 2.971, 13.445], [3.404, 4.486, 8.06], [2.001, 8.794, 5.422], [4.688, 6.783, 6.01]]}}, "structure_relaxed_by_dft": {"cubic_cell_side_angstrom": 13.64, "positions_angstrom": {"Ge": [[3.238, 1.051, 1.896], [0.409, 11.427, 10.016], [2.327, 2.08, 5.36], [8.936, 1.065, 8.712], [4.624, 12.524, 12.846], [1.919, 12.267, 6.666], [10.554, 4.144, 7.598], [1.29, 9.768, 12.369], [5.395, 9.244, 3.945], [11.412, 9.174, 0.445], [11.8, 4.861, 10.162], [6.109, 0.763, 10.879], [10.52, 6.739, 2.933], [8.736, 2.639, 11.906]], "S": [[0.516, 7.223, 4.954], [3.948, 2.395, 0.251], [0.797, 11.937, 12.189], [10.946, 11.145, 13.15], [6.343, 7.555, 5.176], [8.885, 2.333, 0.489], [1.748, 4.966, 13.558], [8.237, 10.629, 11.067], [0.804, 3.649, 4.724], [5.208, 5.495, 7.785], [10.604, 6.081, 8.773], [1.51, 5.503, 7.622], [11.402, 9.184, 10.199], [9.923, 8.006, 12.883], [13.508, 6.002, 10.899], [11.816, 3.717, 1.516]], "Se": [[9.909, 4.79, 11.948], [0.931, 1.606, 1.662], [0.905, 0.217, 5.136], [3.415, 8.428, 7.126], [8.404, 3.222, 7.855], [10.849, 9.058, 2.742], [6.834, 13.637, 8.74], [0.487, 10.367, 6.226], [7.286, 10.059, 7.633], [9.507, 12.402, 5.904], [6.574, 3.105, 11.164], [7.622, 9.004, 9.647], [7.102, 10.641, 1.098], [8.0, 11.517, 3.057], [3.052, 9.235, 3.487], [9.889, 0.889, 10.916], [3.848, 0.149, 10.958], [3.364, 2.323, 7.537], [4.146, 12.077, 6.767], [9.433, 10.198, 6.634], [6.024, 11.504, 4.456], [3.678, 5.482, 4.572], [4.763, 10.272, 12.039], [6.49, 8.539, 1.942], [0.751, 2.357, 11.667], [6.862, 13.351, 12.876], [10.14, 6.633, 5.271], [0.015, 8.452, 0.261], [3.312, 9.188, 13.483], [12.525, 5.731, 2.118], [3.601, 12.41, 1.351], [10.692, 0.128, 7.41], [1.004, 13.248, 8.689], [1.416, 9.284, 10.049], [4.222, 1.753, 3.933], [11.421, 4.636, 5.461], [11.787, 11.183, 9.324], [12.203, 2.95, 8.871], [3.366, 4.852, 10.484], [8.739, 5.676, 1.76]], "Si": [[1.334, 4.534, 11.506], [10.074, 9.802, 11.722], [9.956, 4.151, 0.63], [1.619, 5.465, 5.486], [1.878, 2.824, 0.009], [3.291, 4.529, 8.195], [1.954, 8.809, 5.443], [4.642, 6.776, 6.167]]}}, "run_times": ["a learned potential's quench at 0.5 K/ps in LAMMPS, 4 melts to a run, 4 runs (399 to 401 atoms): 5,712 to 5,968 s each on 4 vCPUs (AMD EPYC).", "a learned potential's quench of 6 small cells in LAMMPS (80 atoms): 242 s on 4 vCPUs (AMD EPYC).", "r²SCAN-D3 relaxation, 6 runs (78 to 82 atoms): 94 to 304 s each on 16 vCPUs (AMD EPYC, Intel Xeon).", "r²SCAN-D3 single point, 6 runs (78 to 82 atoms): 9 to 32 s each on 16 vCPUs (AMD EPYC, Intel Xeon).", "HSE06 single point, 6 runs (78 to 82 atoms): 24 to 45 s each on 16 vCPUs (AMD EPYC)."]}